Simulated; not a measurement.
{"material": "amorphous Sr₅₀Si₃₈Ta₁₂ oxide", "family": "silicate, aluminate and oxynitride glasses", "design": {"Al": 0, "Mg": 0, "Sr": 50, "La": 0, "Y": 0, "Sc": 0, "Ta": 12, "Ti": 0, "nitrogen": 0}, "nominal_atomic_percent": {"Sr": 19.53, "Si": 14.84, "Ta": 4.69, "O": 60.94}, "method": "One small cell of this glass, which a learned potential quenched from the melt. r²SCAN in the DFT code relaxed the atoms without spin, in a cell whose volume the potential had set, and HSE06 was run on the result. A gap lies between a cell's highest filled and lowest empty levels at Γ, so tail and defect states count. The formation energy is from the elements' crystals and O₂ and N₂ molecules, with no correction. The quench is many orders of magnitude faster than any real melt's, and the glass has no hydrogen or pores, so a deposited film may be denser or lighter. This composition may crystallise or unmix when it is really melted.", "check_against_measurements": "None of these values has been checked against measurements.", "atoms_in_the_cell": {"O": 50, "Si": 12, "Sr": 16, "Ta": 4}, "shows_crystalline_order": false, "formation_energy_ev_per_atom": -3.158, "r2scan_gap_ev": 4.311, "hse06_gap_ev": 5.339, "relaxation": {"converged": true, "steps": 18, "energy_change_ev": -0.358, "largest_force_left_ev_per_angstrom": 0.039}, "structure_from_the_learned_potential": {"cubic_cell_side_angstrom": 10.791, "positions_angstrom": {"O": [[7.94, 9.137, 2.821], [2.325, 2.657, 8.872], [10.638, 7.318, 7.341], [0.824, 0.491, 10.427], [8.193, 7.354, 6.559], [4.576, 3.095, 4.872], [0.138, 4.181, 5.857], [4.389, 1.968, 10.463], [9.119, 1.34, 9.749], [5.072, 4.834, 9.713], [0.617, 1.539, 6.554], [9.489, 9.96, 0.601], [6.771, 5.512, 5.52], [2.475, 9.295, 0.217], [10.737, 3.985, 8.584], [2.577, 4.376, 6.938], [5.55, 10.688, 3.682], [9.947, 1.471, 1.488], [6.796, 3.08, 0.499], [5.585, 9.846, 1.089], [5.519, 5.318, 1.716], [6.036, 10.497, 8.269], [4.585, 1.829, 7.804], [2.432, 1.846, 3.611], [3.085, 8.36, 5.665], [3.092, 9.423, 3.311], [8.912, 9.132, 8.376], [7.761, 5.386, 9.26], [2.33, 7.055, 8.267], [0.074, 10.049, 3.109], [5.629, 8.295, 3.168], [9.905, 9.469, 5.962], [2.977, 3.99, 0.837], [0.185, 6.528, 3.564], [5.845, 6.416, 7.756], [6.104, 7.324, 10.168], [3.091, 0.12, 9.076], [9.124, 4.472, 3.371], [6.758, 1.527, 6.401], [0.243, 7.159, 9.976], [4.618, 2.689, 2.373], [0.556, 4.491, 1.9], [2.384, 6.403, 1.48], [2.75, 4.47, 3.444], [9.308, 6.243, 1.458], [9.024, 1.077, 4.183], [5.724, 8.065, 5.805], [4.569, 10.564, 6.089], [1.132, 9.336, 8.606], [7.323, 0.544, 2.072]], "Si": [[3.572, 2.99, 3.654], [5.56, 0.663, 7.064], [1.838, 10.162, 9.829], [3.578, 1.689, 9.089], [10.033, 0.62, 0.069], [6.624, 6.873, 6.346], [2.187, 4.893, 1.943], [6.243, 5.964, 9.342], [0.894, 7.693, 8.618], [6.423, 9.859, 2.504], [10.15, 5.496, 2.649], [9.386, 8.423, 7.034]], "Sr": [[9.066, 5.082, 7.061], [0.053, 2.686, 3.853], [0.734, 8.178, 1.681], [7.251, 6.351, 3.146], [6.705, 2.091, 3.965], [4.404, 7.708, 1.1], [4.988, 4.067, 6.895], [8.589, 7.854, 10.405], [1.334, 10.248, 5.181], [8.997, 0.63, 7.19], [3.471, 0.45, 1.753], [1.717, 6.226, 5.501], [9.107, 3.811, 10.778], [4.278, 8.645, 7.916], [2.136, 5.095, 9.642], [6.697, 0.715, 10.428]], "Ta": [[4.477, 9.179, 4.585], [5.107, 3.792, 0.747], [9.177, 10.735, 2.699], [1.082, 3.239, 7.257]]}}, "structure_relaxed_by_dft": {"cubic_cell_side_angstrom": 10.791, "positions_angstrom": {"O": [[7.864, 9.21, 2.768], [2.297, 2.623, 8.839], [10.706, 7.317, 7.343], [0.833, 0.521, 10.386], [8.251, 7.328, 6.638], [4.568, 3.12, 4.841], [0.125, 4.172, 5.858], [4.378, 1.944, 10.432], [9.119, 1.363, 9.809], [5.043, 4.832, 9.698], [0.615, 1.539, 6.52], [9.532, 9.956, 0.624], [6.787, 5.561, 5.545], [2.439, 9.316, 0.243], [10.688, 3.923, 8.569], [2.538, 4.392, 6.952], [5.673, 10.576, 3.698], [10.046, 1.432, 1.543], [6.767, 3.095, 0.444], [5.613, 9.844, 1.12], [5.511, 5.296, 1.659], [6.145, 10.554, 8.195], [4.582, 1.839, 7.785], [2.42, 1.84, 3.619], [3.102, 8.327, 5.683], [3.09, 9.589, 3.374], [8.971, 9.129, 8.406], [7.741, 5.341, 9.274], [2.388, 7.065, 8.31], [0.055, 9.919, 3.148], [5.226, 7.83, 3.388], [9.912, 9.459, 5.968], [2.949, 4.009, 0.815], [0.138, 6.458, 3.608], [5.857, 6.424, 7.78], [6.128, 7.284, 10.223], [3.098, 0.097, 9.053], [9.059, 4.417, 3.256], [6.746, 1.601, 6.355], [0.272, 7.104, 9.973], [4.607, 2.671, 2.353], [0.523, 4.509, 1.866], [2.367, 6.42, 1.537], [2.713, 4.436, 3.414], [9.302, 6.32, 1.487], [9.068, 1.063, 4.173], [5.864, 8.198, 5.922], [4.558, 10.589, 6.081], [1.115, 9.318, 8.638], [7.393, 0.722, 2.002]], "Si": [[3.557, 2.984, 3.634], [5.568, 0.693, 7.011], [1.839, 10.166, 9.82], [3.565, 1.68, 9.059], [10.062, 0.62, 0.089], [6.666, 6.923, 6.398], [2.16, 4.895, 1.925], [6.234, 5.946, 9.354], [0.942, 7.676, 8.638], [6.542, 10.157, 2.395], [10.105, 5.486, 2.636], [9.442, 8.416, 7.063]], "Sr": [[9.09, 5.083, 7.079], [0.073, 2.725, 3.849], [0.669, 8.104, 1.638], [7.177, 6.387, 3.17], [6.725, 2.165, 3.959], [4.379, 7.694, 1.147], [4.952, 4.094, 6.871], [8.601, 7.826, 10.402], [1.391, 10.284, 5.204], [8.967, 0.573, 7.2], [3.395, 0.478, 1.731], [1.725, 6.235, 5.494], [9.07, 3.809, 0.017], [4.329, 8.695, 7.872], [2.149, 5.061, 9.593], [6.685, 0.751, 10.355]], "Ta": [[4.467, 9.092, 4.547], [5.083, 3.783, 0.73], [9.256, 10.72, 2.717], [1.05, 3.221, 7.242]]}}, "run_times": ["a learned potential's quench at 7 K/ps in LAMMPS, 4 melts to a run, 4 runs (399 to 403 atoms): 3,235 to 4,388 s each on 4 vCPUs (AMD EPYC).", "a learned potential's quench of 6 small cells in LAMMPS (82 atoms): 163 s on 4 vCPUs (AMD EPYC).", "r²SCAN relaxation, 6 runs (82 atoms): 49 to 157 s each on 16 vCPUs (AMD EPYC, Intel Xeon).", "r²SCAN single point, 6 runs (82 atoms): 6 to 30 s each on 16 vCPUs (AMD EPYC, Intel Xeon).", "HSE06 single point, 6 runs (82 atoms): 15 to 59 s each on 16 vCPUs (AMD EPYC, Intel Xeon)."]}